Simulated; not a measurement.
{"series": "Single impacts of Ar at 50 eV on bare Si₀.₅Ge₀.₅(100), with buckled dimers (p(2×2)), aimed at point 2 of an evenly scattered sequence", "what_changes": "the angle from the normal", "about": "These values are gathered from the members' own records, and the series may have further members that aren't given here. A pair of members is compared in the methods that have both. The methods disagree on it if two put it in opposite orders, each by more than any stated margin, and it's otherwise too close to tell if one is within that margin. Signs are counted likewise. A percentage is null where the mean size is within the margin. Agreement between methods doesn't show that they're right.", "quantities": [{"quantity": "the share of its energy that the projectile takes away, in %", "methods_and_checks": ["Each value is from one trajectory of a neutral atom into a slab at rest, by Born–Oppenheimer dynamics in VASP in the functional that is named. It hasn't been checked against measurements. The periodic cells are small, which can change what leaves and the damage. Such cells were tested against much larger ones with Ar, on a learned potential. Where either cell lost an atom off its top, both lost as many in about 70%. The counts of broken bonds differed by 28% of their mean. Bonds are judged by distance."], "members": [{"member": "0°", "note": "In r²SCAN: The Ar hasn't left by the end, when it's 4.0 Å beneath the host's top, with 0.3 eV of kinetic energy. Knocked out through the back: Ge. The impact reaches the slab's back, so the slab wasn't relaxed. Its own record lists a doubt.", "r²SCAN": 0.0}, {"member": "30°", "note": "In r²SCAN: The Ar is reflected, and keeps 15.59 eV (31.2% of its energy). Nothing else leaves within 517 fs. No bond is left broken or new.", "r²SCAN": 31.2}, {"member": "55°", "note": "In r²SCAN: The Ar is reflected, and keeps 4.01 eV (8.0% of its energy). Nothing else leaves within 608 fs. Once relaxed, atoms of the slab that have moved by over 1 Å: 4 Ge and 4 Si (the deepest began 2.9 Å beneath the host's top). The furthest move is 5.66 Å. Bonds between its remaining atoms that are broken: 6 Si–Si, 4 Ge–Ge and 2 Ge–Si. New ones: 6 Si–Si, 6 Ge–Si and 3 Ge–Ge (2.29 to 2.87 Å). Its own record lists a doubt.", "r²SCAN": 8.0}, {"member": "75°", "note": "In r²SCAN: The Ar is reflected, and keeps 47.57 eV (95.1% of its energy). Nothing else leaves within 264 fs. No bond is left broken or new. Its own record lists a doubt.", "r²SCAN": 95.1}]}, {"quantity": "the projectile's greatest depth beneath the host's highest atom, in Å", "methods_and_checks": ["Each value is from one trajectory of a neutral atom into a slab at rest, by Born–Oppenheimer dynamics in VASP in the functional that is named. It hasn't been checked against measurements."], "members": [{"member": "0°", "note": "Its own record lists a doubt.", "r²SCAN": 5.26}, {"member": "30°", "r²SCAN": 1.67}, {"member": "55°", "note": "Its own record lists a doubt.", "r²SCAN": 1.84}, {"member": "75°", "note": "Its own record lists a doubt.", "r²SCAN": 0.25}]}, {"quantity": "the greatest kinetic energy of any of the slab's atoms, in eV", "methods_and_checks": ["Each value is from one trajectory of a neutral atom into a slab at rest, by Born–Oppenheimer dynamics in VASP in the functional that is named. It hasn't been checked against measurements."], "members": [{"member": "0°", "note": "Its own record lists a doubt.", "r²SCAN": 30.04}, {"member": "30°", "r²SCAN": 21.59}, {"member": "55°", "note": "Its own record lists a doubt.", "r²SCAN": 10.65}, {"member": "75°", "note": "Its own record lists a doubt.", "r²SCAN": 0.98}]}, {"quantity": "the potential energy at the step with the greatest force on the projectile, in eV", "methods_and_checks": ["Single points in VASP on structures from one r²SCAN trajectory for each member, counted from the slab at rest and the projectile far away. All the methods share those structures, and what an impact leaves is partly chance, so their agreement doesn't make a jump between members a trend. No such energy has been checked against a measurement."], "members": [{"member": "0°", "note": "Its own record lists a doubt.", "r²SCAN": 32.65, "r²SCAN+rVV10": 32.42, "PBEsol": 31.08, "RPBE": 33.09}, {"member": "30°", "r²SCAN": 26.15, "r²SCAN+rVV10": 25.94, "PBEsol": 24.77, "RPBE": 26.58}, {"member": "55°", "note": "Its own record lists a doubt.", "r²SCAN": 17.23, "r²SCAN+rVV10": 17.03, "PBEsol": 16.24, "RPBE": 17.79}, {"member": "75°", "note": "Its own record lists a doubt.", "r²SCAN": 5.45, "r²SCAN+rVV10": 5.27, "PBEsol": 5.01, "RPBE": 6.01}], "agreement": {"margin": 0.2, "all methods": {"on_each_member's_sign": {"agree": 4, "disagree": 0}, "on_each_pair's_order": {"agree": 6, "disagree": 0}}, "r²SCAN+rVV10 against r²SCAN": {"on_each_member's_sign": {"agree": 4, "disagree": 0}, "on_each_pair's_order": {"agree": 6, "disagree": 0}, "mean_difference": -0.205, "mean_absolute_difference_as_percent_of_the_mean_size": 1.0, "mean_absolute_difference_in_changes_between_members_as_percent_of_their_mean_size": 0.2}, "PBEsol against r²SCAN": {"on_each_member's_sign": {"agree": 4, "disagree": 0}, "on_each_pair's_order": {"agree": 6, "disagree": 0}, "mean_difference": -1.1, "mean_absolute_difference_as_percent_of_the_mean_size": 5.4, "mean_absolute_difference_in_changes_between_members_as_percent_of_their_mean_size": 4.2}, "RPBE against r²SCAN": {"on_each_member's_sign": {"agree": 4, "disagree": 0}, "on_each_pair's_order": {"agree": 6, "disagree": 0}, "mean_difference": 0.498, "mean_absolute_difference_as_percent_of_the_mean_size": 2.4, "mean_absolute_difference_in_changes_between_members_as_percent_of_their_mean_size": 0.6}}}]}